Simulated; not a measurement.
{"series": "Adsorption of the hydrogen halides on hydroxylated monoclinic HfO₂(-111), with 2.3 terminal OH, 2.3 bridging OH and 2.3 H₂O per nm²", "what_changes": "the halogen", "about": "These values are gathered from the members' own records, and the series may have further members that aren't given here. A pair of members is compared in the methods that have both. The methods disagree on it if two put it in opposite orders, each by more than any stated margin, and it's otherwise too close to tell if one is within that margin. Signs are counted likewise. A percentage is null where the mean size is within the margin. Agreement between methods doesn't show that they're right.", "quantities": [{"quantity": "adsorption energy, in eV", "methods_and_checks": ["Plane-wave PAW DFT, with one adsorbate in a periodic slab's cell. A learned potential proposed the poses, r²SCAN+rVV10 relaxed the best, and the other functionals took its lowest structure, which they relaxed again on metals and left as it was elsewhere, so another form may be lower in them. Each value is for the lowest structure found in which the adsorbate stays whole, counted from the clean slab and the free adsorbate, and is negative for binding. A member that reacted in every start, or in effect in its lowest structure, is missing. Reactions weren't searched for and no barrier was calculated, so a member with no remark on a lower product may be only metastable too. Members can also differ in their cell, as each one's coverage shows, and unlike surfaces in their slab's thickness and in how fully they're ended."], "members": [{"member": "HF", "note": "0.8 per nm²; hydrogen-bonded; the search also met a lower product of a reaction, at -1.79 eV in r²SCAN+rVV10; its class is unchecked against measurements", "r²SCAN+rVV10": -0.81, "rev-vdW-DF2": -0.77, "RPBE-D3": -0.68, "HSE06-D3": -0.78, "ωB97M-V": -0.71}, {"member": "HCl", "note": "0.8 per nm²; hydrogen-bonded; the search also met a lower product of a reaction, at -1.73 eV in r²SCAN+rVV10; its class is unchecked against measurements", "r²SCAN+rVV10": -0.46, "rev-vdW-DF2": -0.4, "RPBE-D3": -0.38, "HSE06-D3": -0.45, "ωB97M-V": -0.33}, {"member": "HBr", "note": "0.8 per nm²; Br bonded to the surface's Hf at 3.10 Å; the search also met a lower product of a reaction, at -1.70 eV in r²SCAN+rVV10; its class is unchecked against measurements", "r²SCAN+rVV10": -0.44, "rev-vdW-DF2": -0.34, "RPBE-D3": -0.29, "HSE06-D3": -0.46, "ωB97M-V": -0.43}], "agreement": {"margin": 0.05, "all methods": {"on_each_member's_sign": {"agree": 3, "disagree": 0}, "on_each_pair's_order": {"agree": 2, "disagree": 1}}, "rev-vdW-DF2 against r²SCAN+rVV10": {"on_each_member's_sign": {"agree": 3, "disagree": 0}, "on_each_pair's_order": {"agree": 2, "disagree": 0, "too_close_to_tell": 1}, "mean_difference": 0.0667, "mean_absolute_difference_as_percent_of_the_mean_size": 11.7, "mean_absolute_difference_in_changes_between_members_as_percent_of_their_mean_size": 16.2}, "RPBE-D3 against r²SCAN+rVV10": {"on_each_member's_sign": {"agree": 3, "disagree": 0}, "on_each_pair's_order": {"agree": 2, "disagree": 0, "too_close_to_tell": 1}, "mean_difference": 0.12, "mean_absolute_difference_as_percent_of_the_mean_size": 21.1, "mean_absolute_difference_in_changes_between_members_as_percent_of_their_mean_size": 18.9}, "HSE06-D3 against r²SCAN+rVV10": {"on_each_member's_sign": {"agree": 3, "disagree": 0}, "on_each_pair's_order": {"agree": 2, "disagree": 0, "too_close_to_tell": 1}, "mean_difference": 0.00667, "mean_absolute_difference_as_percent_of_the_mean_size": 3.5, "mean_absolute_difference_in_changes_between_members_as_percent_of_their_mean_size": 13.5}, "ωB97M-V against r²SCAN+rVV10": {"on_each_member's_sign": {"agree": 3, "disagree": 0}, "on_each_pair's_order": {"agree": 2, "disagree": 0, "too_close_to_tell": 1}, "mean_difference": 0.08, "mean_absolute_difference_as_percent_of_the_mean_size": 14.0, "mean_absolute_difference_in_changes_between_members_as_percent_of_their_mean_size": 32.4}}}]}